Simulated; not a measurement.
{"property": "local vibrational modes of a defect", "host": "SiGe, ordered as zinc blende (the real alloy is random)", "formula": "SiGe", "defect": "P on a site of Ge paired with a vacancy of Si", "symbol": "P_Ge–v_Si", "charge": "-2", "method": "Plane-wave PAW DFT in VASP 6.6.1, in the meta-GGA r²SCAN, was to relax the defect in a supercell, of 64 sites with a 2×2×2 k-mesh, and find its modes by finite displacements. The form and spin that it starts from were the lowest at this charge in HSE06, in a search of many sites, shapes and spins in our DFT code, on an earlier build, in which this charge is stable for some Fermi levels. That leaves out states whose carrier spreads into the host's bands. Such a search misses a lower form in about 4% of cases.", "no_result_in_r²SCAN_in_that_cell": "Its highest filled level and its lowest empty one nearly coincide. So it has no wavenumbers here, which doesn't show that the real defect lacks local modes.", "run_times": ["r²SCAN relaxation, force constants and local modes, in VASP, with no result: 1,253 s on 32 vCPUs (AMD EPYC)."]}